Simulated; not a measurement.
{"material": "amorphous Ge₁₇Se₈₃", "family": "chalcogenide glasses", "design": {"Ge": 17, "As": 0, "Sb": 0, "Si": 0, "Ga": 0, "chalcogens": {"Se": 100}}, "nominal_atomic_percent": {"Ge": 17, "Se": 83.0}, "method": "One small cell of this glass, which a learned potential quenched from the melt. r²SCAN-D3 in the DFT code relaxed the atoms without spin, in a cell whose volume the potential had set, and HSE06 was run on the result. A gap lies between a cell's highest filled and lowest empty levels at Γ. The gap without tail states leaves about four orbitals per hundred atoms out of each band. The formation energy is from the elements' crystals, with no correction. The quench is many orders of magnitude faster than any real melt's, and the glass has no hydrogen or pores, so a deposited film may be denser or lighter. This composition may crystallise or unmix when it is really melted. In tests r²SCAN-D3 lowered the potential's resting cells by 20 to 75 meV/atom, so the potential's structures are approximate.", "check_against_measurements": "None of these values has been checked against measurements.", "atoms_in_the_cell": {"Ge": 14, "Se": 68}, "shows_crystalline_order": false, "formation_energy_ev_per_atom": -0.056, "r2scan_gap_ev": 1.201, "r2scan_gap_without_tail_states_ev": 1.602, "hse06_gap_ev": 1.725, "hse06_gap_without_tail_states_ev": 2.182, "relaxation": {"converged": true, "steps": 20, "energy_change_ev": -4.147, "largest_force_left_ev_per_angstrom": 0.055}, "structure_from_the_learned_potential": {"cubic_cell_side_angstrom": 13.815, "positions_angstrom": {"Ge": [[5.498, 11.111, 12.902], [3.639, 8.844, 3.659], [2.757, 12.072, 3.441], [6.787, 1.247, 7.458], [3.654, 5.478, 4.311], [6.042, 12.773, 9.734], [11.595, 2.805, 6.777], [5.195, 3.213, 5.718], [11.318, 8.989, 0.238], [13.804, 8.74, 11.49], [12.229, 10.071, 9.182], [11.539, 11.991, 11.917], [2.879, 12.712, 12.83], [11.939, 12.095, 4.03]], "Se": [[13.622, 3.393, 3.945], [0.994, 13.084, 0.436], [12.55, 9.737, 6.855], [9.267, 13.767, 2.509], [5.975, 6.551, 13.122], [4.495, 1.924, 7.571], [12.824, 10.006, 3.318], [10.981, 0.633, 7.521], [7.54, 8.312, 13.346], [11.821, 8.045, 10.382], [5.639, 2.986, 0.817], [7.737, 7.009, 8.098], [7.107, 12.724, 7.592], [4.997, 13.275, 13.745], [2.526, 10.174, 2.059], [4.545, 8.059, 9.8], [1.45, 6.161, 4.886], [13.476, 3.609, 9.664], [13.725, 13.331, 5.308], [8.358, 7.069, 10.376], [10.929, 6.704, 13.373], [2.692, 0.186, 10.811], [7.27, 9.285, 7.68], [7.708, 2.188, 0.02], [0.542, 10.619, 10.116], [3.686, 12.458, 9.319], [5.502, 10.071, 4.555], [11.262, 6.23, 7.289], [3.285, 10.405, 12.359], [1.648, 11.67, 5.519], [13.128, 1.408, 10.457], [10.192, 0.254, 12.317], [10.96, 5.659, 1.67], [10.245, 9.769, 6.369], [13.627, 9.466, 13.741], [5.172, 5.554, 6.148], [11.401, 2.721, 4.399], [2.394, 7.252, 9.331], [5.09, 12.286, 3.923], [10.76, 9.208, 2.553], [3.733, 3.139, 3.859], [10.009, 4.27, 7.778], [8.876, 6.357, 4.597], [9.872, 10.483, 12.979], [0.023, 3.384, 7.342], [4.542, 3.505, 12.603], [10.566, 11.636, 9.652], [4.904, 9.341, 7.877], [11.948, 1.78, 12.467], [2.071, 0.243, 2.314], [6.992, 11.035, 11.055], [1.701, 4.114, 0.896], [8.712, 5.726, 2.348], [6.408, 9.839, 0.894], [2.391, 2.635, 12.99], [6.571, 1.009, 10.876], [7.972, 2.141, 9.319], [13.552, 3.055, 1.602], [9.904, 11.814, 5.255], [7.36, 2.264, 5.391], [11.211, 6.341, 4.954], [1.598, 6.983, 11.517], [6.921, 5.433, 11.274], [9.021, 2.233, 2.002], [2.108, 8.379, 5.453], [11.554, 13.361, 2.049], [4.368, 6.872, 2.532], [13.127, 13.534, 7.657]]}}, "structure_relaxed_by_dft": {"cubic_cell_side_angstrom": 13.815, "positions_angstrom": {"Ge": [[5.344, 11.333, 12.727], [3.969, 9.122, 3.668], [2.752, 12.197, 3.199], [6.162, 1.408, 7.244], [3.431, 5.772, 4.112], [5.825, 13.069, 9.752], [12.058, 2.62, 7.403], [4.577, 3.216, 5.47], [11.558, 8.964, 0.16], [0.335, 8.299, 11.39], [12.428, 9.526, 9.101], [11.793, 12.016, 11.606], [2.55, 12.732, 12.477], [11.898, 11.978, 4.009]], "Se": [[0.543, 3.071, 4.433], [0.72, 12.998, 0.2], [12.752, 9.101, 6.793], [9.187, 0.297, 3.156], [6.242, 6.972, 12.972], [3.791, 1.536, 6.935], [13.111, 10.073, 3.282], [11.71, 0.388, 8.206], [7.845, 8.779, 13.382], [12.161, 7.484, 10.373], [5.839, 2.694, 1.396], [7.025, 6.433, 7.932], [6.965, 13.041, 7.663], [4.618, 13.525, 13.366], [2.792, 10.2, 1.94], [4.984, 8.304, 10.206], [1.328, 6.846, 4.304], [13.328, 4.01, 10.401], [13.719, 13.48, 4.981], [8.479, 6.683, 9.823], [10.665, 6.882, 13.139], [2.164, 0.048, 10.389], [6.784, 8.557, 7.104], [7.686, 1.799, 0.131], [0.838, 10.01, 9.822], [3.572, 12.525, 9.083], [5.459, 10.635, 4.804], [10.958, 5.886, 7.16], [3.197, 10.49, 12.123], [1.5, 11.657, 5.187], [13.515, 2.046, 11.732], [10.174, 0.106, 11.436], [10.404, 5.521, 1.236], [10.599, 9.366, 5.949], [0.091, 9.07, 13.62], [4.294, 5.424, 6.291], [12.144, 2.295, 4.991], [3.446, 6.499, 10.026], [5.056, 12.633, 3.615], [11.265, 8.816, 2.532], [3.448, 3.498, 3.369], [10.086, 3.816, 7.906], [8.73, 7.016, 4.207], [10.303, 10.764, 13.187], [0.264, 3.546, 8.243], [4.662, 4.027, 13.67], [10.796, 11.121, 9.469], [4.76, 9.434, 8.207], [11.418, 1.64, 12.685], [1.773, 0.208, 2.022], [6.947, 11.371, 10.978], [1.15, 4.527, 0.809], [8.34, 5.673, 2.333], [6.396, 10.179, 0.717], [2.557, 3.077, 13.314], [5.796, 1.44, 10.762], [6.936, 2.678, 9.079], [13.583, 3.24, 2.106], [10.311, 11.683, 5.752], [6.857, 2.502, 5.263], [10.811, 6.03, 4.869], [2.134, 6.829, 11.916], [7.532, 5.551, 11.607], [9.23, 2.219, 1.827], [2.549, 8.476, 5.496], [10.993, 12.971, 2.107], [4.846, 7.121, 2.744], [13.725, 13.407, 7.444]]}}, "run_times": ["a learned potential's quench at 0.5 K/ps in LAMMPS, 4 melts to a run, 4 runs (400 atoms): 4,042 to 4,961 s each on 4 vCPUs (AMD EPYC, Intel Xeon).", "a learned potential's quench of 6 small cells in LAMMPS (81 atoms): 242 s on 4 vCPUs (AMD EPYC).", "r²SCAN-D3 relaxation, 6 runs (78 to 82 atoms): 288 to 398 s each on 16 vCPUs (AMD EPYC, Intel Xeon).", "r²SCAN-D3 single point, 6 runs (78 to 82 atoms): 11 to 29 s each on 16 vCPUs (AMD EPYC, Intel Xeon).", "HSE06 single point, 6 runs (78 to 82 atoms): 45 to 91 s each on 16 vCPUs (AMD EPYC, Intel Xeon)."]}